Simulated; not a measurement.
{"material": "Fm-3m Ir(110) on F-43m GaN(110)", "family": "metals on semiconductors and insulators", "design": {"substrate": "GaN F-43m", "film": "Ir", "fit": 1}, "method": "One abrupt interface between two stoichiometric slabs in vacuum, at 0 K, with the film strained to the substrate. Indices are on the axes of each space group's standard setting. Each crystal was relaxed beforehand in r²SCAN+rVV10 in VASP. The learned potential PET-MAD ranked its faces and endings, and with D3 chose the arrangement, and but for magnetic metals and some other magnets set the film's thinning and inner displacements and each slab's far face, which DFT holds as they are. r²SCAN+rVV10 in our DFT code (PAW, 480 eV, dipole correction) relaxed up to 6 Å on each side of the interface, and the same atoms of each slab alone, for up to three pairs of endings. The values are those of the pair with the highest work of separation less the cost of its two cuts, which is the potential's less what the bare slabs gain in DFT. Band edges are those of the unstrained bulk crystals in HSE06, plus any spin–orbit shift from r²SCAN in VASP, lined up by the atoms' potentials in each slab's middle, and followed to the interface along any field there.", "check_against_measurements": {"summary": "The barriers were compared with published measurements on 249 pairs, whatever face was measured and with a pair's two barriers related by its measured gap, and were 0.45 eV off for electrons and 0.53 for holes (root mean square), with the largest misses on wide gaps. Their differences between two substrates under one metal beat predicting none, though for electrons only narrowly without the gaps of over 5 eV, but those between two metals on one substrate didn't: they were 0.44 eV off against 0.38, though 70% of those measured at 0.2 eV or more had the right sign. The works were compared with those of 62 pairs, mostly from liquid drops on ceramics or glass and then raised by 28% (the median by which the solid metals' calculated surface energies exceed their liquids' measured surface tensions), and were 0.76 J/m² too high on average, most of all on nitrides, SiC and diamond, and their differences were worse than predicting none (1.04 against 0.54 J/m²). The dipole is unchecked. Where two metals' barriers were calculated to differ by 0.65 eV or more, the measured difference was typically a third of that, so a ranking of metals is the calculation's, and may not hold in real contacts. The 25 electron barriers that were calculated at 0.6 eV or less, with 1.5 eV or more for holes, were 0.5 eV too low on average. About a fifth of the library was added after this comparison: most of its magnets, ordered alloys and semimetals, every crystal of over 24 atoms, and those with Pr, Nd or a noble gas. Eleven electron barriers with those metals, seven of them Cr's, were then 0.77 eV off, or 0.43 without Cr on BN, which was 2.2 eV too low. Three more were stopped unfinished.", "properties": {"electron barrier": {"bar": "missed, with an error in a change of substrate of 0.63 eV, against a bar of 0.40 and 1.31 for predicting no change", "least_change_taken_as_resolved": "0.65 eV"}, "hole barrier": {"bar": "missed, with an error in a change of substrate of 0.80 eV, against a bar of 0.40 and 1.71 for predicting no change", "least_change_taken_as_resolved": "0.8 eV"}}, "failed": {"a barrier's change between two metals on one substrate": "an error of 0.44 eV, against a bar of 0.40 and 0.38 for predicting no change", "work of separation": "an error in a change of 1.04 J/m², against a bar of 0.45 and 0.54 for predicting no change"}}, "known_limit": "Against measurements of liquid metals on crystals with a gap, this method's works of separation did worse than predicting no change. They are those of ideal, clean faces, and can be many times the measured ones, above all on diamond, SiC and nitrides. Our DFT code often warns that a k-mesh, which is shifted off Γ, lacks the crystal's symmetry. For 107 bulk crystals with that warning, the HSE06 gaps were within 0.1 eV of VASP's. Its effect on the slabs is untested.", "warnings": ["Nothing tests how far the two crystals would react in time, or whether this interface could be grown. Other faces, endings or oxygen contents can give very different values."], "substrate": {"formula": "GaN", "space_group": "F-43m", "lattice_lengths_A": [4.497, 4.497, 4.497], "face": "(110)", "cells_in_the_ending": 1, "outer_planes_before_relaxing": "GaN, GaN at 1.6 Å", "on_the_relaxed_bare_face": "each element's outermost atom lies at a depth of 0.0 Å for N and 0.2 Å for Ga", "hse06_gap_eV": 3.0, "r2scan_rvv10_gap_without_spin_orbit_coupling_eV": 2.14, "spin_orbit_coupling_included": true, "bare_ionisation_energy_eV": 6.66, "bare_electron_affinity_eV": 3.66}, "film": {"formula": "Ir", "space_group": "Fm-3m", "lattice_lengths_A": [3.833, 3.833, 3.833], "face": "(110)", "cells_in_the_ending": 1, "outer_planes_before_relaxing": "Ir, Ir at 1.4 Å, Ir at 2.7 Å", "note": "The lattice lengths are the unstrained crystal's, and the bare levels the strained film's.", "bare_work_function_eV": 4.99}, "fit": "4 cells of Ir(110) on 3 of GaN(110), with [1-10] along [1-1-2], in 42.9 Å² and 108 atoms; the film is strained by +1.6% and +1.6% in the plane and −0.6% along its normal", "values": {"electron_barrier_eV": 0.99, "hole_barrier_eV": 2.01, "work_of_separation_J_per_m2": 2.88, "shortest_distance_across_A": 2.01, "interface_dipole_eV": 0.34}, "standard_errors": {}, "definitions": {"electron_barrier_eV": "The substrate's conduction edge less the Fermi level.", "hole_barrier_eV": "The Fermi level less the substrate's valence edge.", "work_of_separation_J_per_m2": "The energy to part the interface into two relaxed slabs, with the film still strained.", "shortest_distance_across_A": "The shortest distance between an atom of the substrate and one of the film.", "interface_dipole_eV": "How far joining raises the film's levels against the substrate's, from where a common vacuum level puts them."}, "search": ["the learned potential PET-MAD, with D3's dispersion, relaxed 32 placings, and has a work of separation of 2.68 J/m² for this one", "GaN ends, before relaxing and in one cell of its face, in GaN, GaN at 1.6 Å"], "other_endings": [], "bonding": "shortest distance across 2.01 Å (Ir–N, the film's atom first); contacts within 1.17 times their covalent radii and 0.7 Å of both atoms' shortest: Ir–N 9.3 per nm² at 2.01–2.22 Å, Ir–Ga 11.7 per nm² at 2.37–3.03 Å", "structure": {"cell_A": [[3.18, 4.497, 0.0], [-6.359, 4.497, 0.0], [0.0, 0.0, 43.2]], "symbols": "Ga N Ga N Ga N Ga N Ga N Ga N Ga N Ga N Ga N Ga N Ga N Ga N Ga N Ga N Ga N Ga N Ga N Ga N Ga N Ga N Ga N Ga N Ga N Ga N Ga N Ga N Ga N Ga N Ga N Ga N Ga N Ga N Ga N Ga N Ga N Ga N Ir Ir Ir Ir Ir Ir Ir Ir Ir Ir Ir Ir Ir Ir Ir Ir Ir Ir Ir Ir Ir Ir Ir Ir Ir Ir Ir Ir Ir Ir Ir Ir Ir Ir Ir Ir", "substrate_atoms": 72, "positions_from_the_learned_potential_A": [[-1.59, 6.96, 6.88], [-3.18, 3.36, 6.65], [-3.18, 4.51, 8.21], [-1.59, 5.61, 8.25], [-1.59, 6.75, 9.86], [-3.18, 7.88, 9.84], [-3.18, 4.5, 11.43], [-1.59, 5.62, 11.43], [-1.59, 6.74, 13.02], [-3.18, 7.87, 13.02], [-0.0, 4.5, 14.61], [-1.59, 5.62, 14.61], [-1.59, 6.74, 16.2], [-3.18, 3.37, 16.2], [-3.18, 4.5, 17.79], [-1.59, 5.62, 17.79], [-1.59, 6.74, 19.38], [-3.18, 7.86, 19.35], [-3.19, 4.49, 20.95], [-1.59, 5.6, 20.97], [-1.56, 6.66, 22.58], [-3.12, 7.8, 22.43], [-3.52, 4.37, 24.13], [-1.28, 5.81, 24.36], [1.59, 2.47, 6.88], [-3.18, 7.86, 6.65], [0.0, 0.02, 8.21], [-4.77, 5.61, 8.25], [1.59, 2.26, 9.86], [0.0, 3.38, 9.84], [0.0, 0.0, 11.43], [-4.77, 5.62, 11.43], [1.59, 2.25, 13.02], [0.0, 3.37, 13.02], [-3.18, 4.5, 14.61], [-4.77, 5.62, 14.61], [1.59, 2.25, 16.2], [-3.18, 7.87, 16.2], [0.0, 0.0, 17.79], [-4.77, 5.62, 17.79], [1.59, 2.26, 19.35], [-0.0, 3.38, 19.38], [0.01, 0.02, 20.89], [-4.77, 5.63, 20.94], [1.57, 2.32, 22.47], [-0.04, 3.4, 22.55], [-6.26, 4.51, 23.84], [-4.83, 5.79, 24.07], [-1.59, 2.47, 6.88], [0.0, 3.36, 6.65], [0.0, 4.51, 8.21], [1.59, 5.61, 8.25], [-1.59, 2.26, 9.86], [-3.18, 3.38, 9.84], [-0.0, 4.5, 11.43], [-1.59, 1.12, 11.43], [-1.59, 2.25, 13.02], [-3.18, 3.37, 13.02], [-3.18, 8.99, 14.61], [1.59, 5.62, 14.61], [-1.59, 2.25, 16.2], [-0.0, 3.37, 16.2], [-0.0, 4.5, 17.79], [-1.59, 1.12, 17.79], [-1.59, 2.25, 19.39], [-3.18, 3.36, 19.38], [0.0, 4.5, 20.96], [-1.59, 1.13, 21.0], [-1.59, 2.25, 22.64], [-3.2, 3.37, 22.53], [0.12, 4.33, 24.27], [1.66, 5.48, 24.11], [2.52, 4.79, 36.55], [-4.63, 4.79, 35.38], [2.52, 4.79, 33.98], [-4.64, 4.79, 32.61], [2.52, 4.79, 31.3], [-4.63, 4.79, 29.95], [2.54, 4.79, 28.6], [-4.62, 4.75, 27.24], [2.44, 4.86, 26.03], [-0.66, 7.03, 36.55], [-1.45, 2.54, 35.38], [-0.66, 7.04, 33.98], [-1.46, 2.54, 32.61], [-0.66, 7.04, 31.3], [-1.45, 2.54, 29.95], [-0.66, 7.02, 28.57], [-1.48, 2.58, 27.23], [-0.69, 7.05, 25.9], [0.93, 2.54, 36.55], [-3.04, 7.04, 35.38], [0.93, 2.54, 33.98], [-3.05, 7.04, 32.61], [0.93, 2.54, 31.3], [-3.04, 7.04, 29.95], [0.94, 2.52, 28.54], [-3.07, 7.08, 27.2], [0.97, 2.46, 25.86], [-2.25, 4.79, 36.55], [0.14, 4.79, 35.38], [-2.25, 4.79, 33.98], [0.13, 4.79, 32.61], [-2.25, 4.79, 31.3], [0.14, 4.79, 29.96], [-2.26, 4.8, 28.6], [0.16, 4.73, 27.28], [-2.14, 4.84, 25.99]], "relaxed_positions_A": [[-1.59, 6.96, 6.88], [-3.18, 3.36, 6.65], [-3.18, 4.51, 8.21], [-1.59, 5.61, 8.25], [-1.59, 6.75, 9.86], [-3.18, 7.88, 9.84], [-3.18, 4.5, 11.43], [-1.59, 5.62, 11.43], [-1.59, 6.74, 13.02], [-3.18, 7.87, 13.02], [0.0, 4.5, 14.61], [-1.59, 5.62, 14.61], [-1.59, 6.74, 16.2], [-3.18, 3.37, 16.2], [-3.18, 4.5, 17.79], [-1.59, 5.62, 17.79], [-1.59, 6.74, 19.38], [-3.18, 7.86, 19.35], [-3.2, 4.49, 20.95], [-1.6, 5.6, 20.97], [-1.57, 6.67, 22.57], [-3.13, 7.81, 22.43], [-3.55, 4.35, 24.16], [-1.3, 5.87, 24.38], [1.59, 2.47, 6.88], [-3.18, 7.86, 6.65], [0.0, 0.02, 8.21], [-4.77, 5.61, 8.25], [1.59, 2.26, 9.86], [0.0, 3.38, 9.84], [0.0, 0.0, 11.43], [-4.77, 5.62, 11.43], [1.59, 2.25, 13.02], [0.0, 3.37, 13.02], [-3.18, 4.5, 14.61], [-4.77, 5.62, 14.61], [1.59, 2.25, 16.2], [-3.18, 7.87, 16.2], [0.0, 0.0, 17.79], [-4.77, 5.62, 17.79], [1.58, 2.26, 19.35], [-0.0, 3.38, 19.38], [0.0, 0.02, 20.9], [-4.77, 5.63, 20.93], [1.57, 2.32, 22.48], [-0.04, 3.4, 22.56], [-6.27, 4.53, 23.85], [-4.82, 5.79, 24.06], [-1.59, 2.47, 6.88], [0.0, 3.36, 6.65], [0.0, 4.51, 8.21], [1.59, 5.61, 8.25], [-1.59, 2.26, 9.86], [-3.18, 3.38, 9.84], [0.0, 4.5, 11.43], [-1.59, 1.12, 11.43], [-1.59, 2.25, 13.02], [-3.18, 3.37, 13.02], [-3.18, 8.99, 14.61], [1.59, 5.62, 14.61], [-1.59, 2.25, 16.2], [0.0, 3.37, 16.2], [0.0, 4.5, 17.79], [-1.59, 1.12, 17.79], [-1.59, 2.25, 19.39], [-3.19, 3.37, 19.38], [-0.0, 4.5, 20.98], [-1.6, 1.14, 21.0], [-1.6, 2.25, 22.66], [-3.21, 3.37, 22.54], [0.11, 4.31, 24.31], [1.63, 5.47, 24.1], [2.55, 4.75, 36.55], [-4.61, 4.75, 35.39], [2.55, 4.76, 33.98], [-4.61, 4.76, 32.62], [2.54, 4.76, 31.3], [-4.61, 4.76, 29.95], [2.55, 4.77, 28.61], [-4.61, 4.73, 27.25], [2.45, 4.81, 26.05], [-0.63, 7.0, 36.55], [-1.43, 2.51, 35.39], [-0.63, 7.0, 33.98], [-1.43, 2.51, 32.62], [-0.64, 7.01, 31.3], [-1.43, 2.51, 29.95], [-0.63, 7.0, 28.59], [-1.45, 2.54, 27.25], [-0.67, 7.02, 25.91], [0.96, 2.5, 36.55], [-3.02, 7.0, 35.39], [0.96, 2.51, 33.98], [-3.02, 7.0, 32.62], [0.95, 2.51, 31.3], [-3.02, 7.01, 29.95], [0.97, 2.49, 28.56], [-3.05, 7.03, 27.24], [0.97, 2.42, 25.89], [-2.22, 4.75, 36.55], [0.16, 4.75, 35.39], [-2.22, 4.76, 33.98], [0.16, 4.76, 32.62], [-2.23, 4.76, 31.3], [0.16, 4.76, 29.97], [-2.24, 4.77, 28.6], [0.18, 4.71, 27.32], [-2.08, 4.79, 25.97]], "largest_force_eV_per_A": 0.054}, "run_times": ["structure search with the learned potential PET-MAD and D3 (108 atoms): 189 s on 16 vCPUs (AMD EPYC).", "r²SCAN+rVV10 potentials and edges of a bulk crystal in our DFT code (2 atoms): 6 s on 16 vCPUs (AMD EPYC).", "HSE06 band edges of a bulk crystal in our DFT code (2 atoms): 4 s on 16 vCPUs (AMD EPYC).", "r²SCAN+rVV10 relaxation of a slab in our DFT code, 3 runs (36 to 108 atoms): 61 to 341 s each on 16 vCPUs (Intel Xeon).", "r²SCAN+rVV10 single point of a slab in our DFT code, 3 runs (36 to 108 atoms): 61 to 292 s each on 16 vCPUs (Intel Xeon)."]}